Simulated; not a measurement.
{"property": "local vibrational modes of a defect", "host": "wurtzite AlN", "formula": "AlN", "defect": "B on a site of Al paired with Ca on a site of Al", "symbol": "B_Al–Ca_Al", "charge": "-1", "space_group_of_the_host": "P6_3mc", "series": ["Local modes of B on a site of Al paired with another defect, in wurtzite AlN", "Local modes of B_Al–Ca_Al in wurtzite AlN, by charge", "Local modes of B_Al–Ca_Al(-1) across hosts"], "method": "Every value is calculated by DFT, and not measured, in the plane-wave PAW program VASP 6.6.1, and is in the meta-GGA r²SCAN unless it's under another method's name. The cell has 72 sites, on the lattice of r²SCAN in our DFT code, with one mean-value k-point, a cutoff of 500 eV and the PAW files Al, B_GW, Ca_sv_GW and N_GW_new. Its charge has a uniform background, and its forces no correction for that. Each run began with a rough one in PBEsol, from neutral atoms, whose mismatch in charge can set off a BRMIX warning there. The form and spin that it starts from were the lowest at this charge in HSE06, in a search of many sites, shapes and spins in our DFT code, on an earlier build, in which this charge is stable for some Fermi levels. That leaves out states whose carrier spreads into the host's bands. Such a search misses a lower form in about 4% of cases. r²SCAN relaxed that start, and moved the light atom (B#1) by ±0.02 Å along three axes. The other force constants began as the perfect supercell's in r²SCAN, with guessed springs for new bonds. Those that a local mode needs were then calculated, by further moves along it, until at least 95% of it lay along calculated moves. That analysis is by our own code. To compare methods, the screened hybrid HSE06 and the GGAs PBEsol and RPBE were each set to relax the defect in that cell, and to move it there along the highest of those modes, up to three (only the highest of a degenerate set), allowing for a small change in their shape. All keep that one lattice. Each method's own would change its values. There is no dispersion term, spin–orbit coupling, temperature or zero-point expansion of the lattice.", "lab_check": "For modes of heavier atoms, r²SCAN passed a check against 45 measured lines in semiconductors, with none in an oxide. It found no mode for one. Its harmonic values of the rest were 2.0% off on average and 9% at worst, and its changes between defects in one host were 8% off, with the right sign in 269 of the 270 that were over 3%. HSE06 was about 2% off, and PBEsol and RPBE 3 to 4% too low. Over both H and heavier atoms, 45 isotope shifts were 4.6% off. Most of the measured lines were read in abstracts, reviews and tables, and no mode in a gap of the host's bands was among them.", "known_error": "In 95 defects in oxides, nitrides and other crystals with wide gaps, a cell of about twice this size changed local modes by 0.5% on average and 2.6% at most, but for one that relaxed otherwise. A 2×2×2 k-mesh changed those of about 120 defects by 0.2% on average and 3% at most. Harder PAW files at 950 eV changed 115 defects' modes by 0.5% on average and 7% at most. Moving every atom changed three defects' by at most 0.2%. A mode near a band's edge can count as local in one cell and not in another, and one can be missed if it's weakly localised, above all in a gap, or if it lies mostly on a displaced neighbour. Under 1,000 cm⁻¹ HSE06's values, which come from its forces, are now and then rough. ", "definitions": "A local mode here lies outside the perfect crystal's phonon bands (over 1% above their top, or in a gap and 2.5% clear of them), and has at least 30% of its kinetic energy on the light atoms and their neighbours. The defect's other atoms may have modes of their own, which are given apart, and only where they were calculated and lie over 2% above the bands. The point group is that of the atoms within about 3 Å of the defect, to 0.05 Å. Modes that it makes degenerate are given as one, at their mean, since the cell's shape and its k-points can split them, and can lower the point group too. Wavenumbers are harmonic unless they're called anharmonic, and are for each element's commonest isotope. Whether a mode shows in infrared absorption or Raman scattering isn't calculated. A light atom's force constants and own wavenumbers are with every other atom held, along its three principal axes, and aren't lines of a spectrum. Its quartiles are those of the wavenumbers among which its kinetic energy along that axis is shared once all atoms move. Inside the host's bands these are rough, since they rest mostly on the perfect crystal's force constants, and are no sharp lines. A small v is a vacancy.", "structure_in_r²SCAN": {"shape": "One B lies 0.57 Å from a 4-fold site of Al, with 3 N at 1.45 to 1.57 Å. One Ca lies 0.30 Å from a 4-fold site of Al, with 5 N at 2.19 to 2.76 Å. Those two atoms are 3.04 Å apart.", "point_group": "Cs", "atoms_Å": {"B#1": "0.000 0.000 0.000", "N#2": "-0.070 -0.042 1.448", "N#3": "-0.393 1.361 -0.671", "N#4": "0.989 -1.014 -0.677", "Ca#5": "-1.925 -1.109 2.074"}, "largest_force_left_eV/Å": 0.006}, "electrons_in_r²SCAN": {"net_spin_μB": 0, "least_gap_within_one_spin_at_the_k_point_eV": 4.85, "energies_of_other_net_spins_above_it_unrelaxed_eV": {"2 μB": 4.73}}, "top_of_the_host's_phonon_bands_in_r²SCAN": "898 cm⁻¹, from the force constants of a perfect cell of 160 sites. Those lack the long-range field of the longest longitudinal optical waves, which may lie higher, or in a gap. Without that field a gap among the optical bands can also close, and a mode in it then isn't listed.", "local_modes": [{"r²SCAN_wavenumber_cm⁻¹": 1110, "degeneracy": 1, "lies": "24% above the host's phonon bands", "motion": "It mainly stretches N#2–B#1.", "shares_of_its_kinetic_energy": {"B#1": 0.6, "N#2": 0.34}, "moves_for_a_longest_of_1": {"B#1": "0.11 0.07 -0.99", "N#2": "-0.02 -0.02 0.67", "N#3": "-0.01 0.01 0.10", "N#4": "0.01 -0.02 0.10"}, "changes_of_bonds_with_those_moves": {"B#1–N#2": 1.67, "B#1–N#3": -0.49, "B#1–N#4": -0.48}, "direction_of_B#1's_move": "8° from the c axis", "isotopes_in_r²SCAN": [{"change": "¹⁰B in place of ¹¹B at B#1", "wavenumber_cm⁻¹": 1143, "shift_cm⁻¹": 33.0}, {"change": "¹⁵N in place of ¹⁴N at N#2", "wavenumber_cm⁻¹": 1097, "shift_cm⁻¹": -12.4}], "by_method_cm⁻¹": {"r²SCAN": 1110, "HSE06": 1133, "PBEsol": 1095, "RPBE": 1093}, "methods'_range_as_%_of_their_mean": 3.6}, {"r²SCAN_wavenumber_cm⁻¹": 913, "degeneracy": 1, "lies": "2% above the host's phonon bands, but so near them that the longest longitudinal optical waves, which the cell lacks, may reach it", "shares_of_its_kinetic_energy": {"B#1": 0.37, "N#2": 0.1, "N#3": 0.06, "N#4": 0.05}, "moves_for_a_longest_of_1": {"B#1": "0.49 -0.87 0.00", "N#2": "-0.23 0.41 0.01", "N#3": "-0.19 0.29 -0.04", "N#4": "-0.14 0.29 0.02"}, "changes_of_bonds_with_those_moves": {"B#1–N#3": 1.2, "B#1–N#4": -1.16}, "direction_of_B#1's_move": "90° from the c axis", "isotopes_in_r²SCAN": [{"change": "¹⁰B in place of ¹¹B at B#1", "wavenumber_cm⁻¹": 931, "shift_cm⁻¹": 18.5}], "by_method_cm⁻¹": {"r²SCAN": 913, "HSE06": 935, "PBEsol": 905, "RPBE": 904}, "methods'_range_as_%_of_their_mean": 3.3}, {"r²SCAN_wavenumber_cm⁻¹": 607, "degeneracy": 1, "lies": "in the gap between the host's phonon bands, from 577 to 623 cm⁻¹", "motion": "It's mostly a motion of other atoms, with under a tenth of its kinetic energy on B#1.", "shares_of_its_kinetic_energy": {"N#3": 0.33, "N#4": 0.23, "N#2": 0.02}, "moves_for_a_longest_of_1": {"B#1": "-0.06 0.01 -0.03", "N#2": "-0.23 0.10 -0.03", "N#3": "0.80 0.54 -0.25", "N#4": "-0.71 -0.38 0.22"}, "changes_of_bonds_with_those_moves": {"B#1–N#3": 0.34, "B#1–N#4": -0.27}, "by_method_cm⁻¹": {"r²SCAN": 607, "HSE06": 605, "PBEsol": 598, "RPBE": 602}, "methods'_range_as_%_of_their_mean": 1.6}], "light_atoms_in_r²SCAN": [{"atom": "B#1", "neighbours_Å": {"N#2": 1.45, "N#3": 1.567, "N#4": 1.569}, "principal_axes": [{"axis": "-0.12 -0.08 0.99", "force_constant_eV/Å²": 34.8, "own_wavenumber_cm⁻¹": 928, "quartiles_cm⁻¹": [570, 1110, 1110]}, {"axis": "-0.50 0.87 0.01", "force_constant_eV/Å²": 22.8, "own_wavenumber_cm⁻¹": 751, "quartiles_cm⁻¹": [550, 780, 910]}, {"axis": "0.86 0.49 0.15", "force_constant_eV/Å²": 12.6, "own_wavenumber_cm⁻¹": 558, "quartiles_cm⁻¹": [460, 500, 670]}]}], "bonds_by_method_Å": {"B#1–N#2": {"r²SCAN": 1.45, "HSE06": 1.449, "PBEsol": 1.459, "RPBE": 1.461}}, "host_crystal": {"primitive_cell_Å": ["3.1071 0.0000 0.0000", "-1.5536 2.6908 0.0000", "0.0000 0.0000 4.9789"], "supercell_matrices": {"72 sites": [[-3, -1, -1], [3, 1, -1], [0, -3, 1]]}}, "run_times": ["r²SCAN relaxation, force constants and local modes, in VASP, in the small cell (72 atoms): 1,756 s on 16 vCPUs (AMD EPYC).", "HSE06 relaxation and displacements, in VASP, in the small cell (72 atoms): 985 s on 16 vCPUs (AMD EPYC).", "PBEsol relaxation and displacements, in VASP, in the small cell (72 atoms): 345 s on 16 vCPUs (AMD EPYC).", "RPBE relaxation and displacements, in VASP, in the small cell (72 atoms): 368 s on 16 vCPUs (AMD EPYC).", "r²SCAN single point at another spin, in VASP, in the small cell (72 atoms): 87 s on 16 vCPUs (AMD EPYC)."]}